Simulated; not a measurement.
{"formula": "Cs2ZrGe3O9", "space_group": "P6_3/m", "property": "band gap", "method": {"name": "HSE06, without phonons or spin–orbit coupling, but for the values that name the coupling", "program": "dft", "known_error": "In our tests on crystals other than halides to which it gave 4 to 6 eV, HSE06 missed 14 measured band gaps by 0.4 eV on average, nearly always too narrow, and 28 edges of absorption by as much, either way."}, "structure": {"cell": {"a": 7.378, "c": 10.713}, "sites": [["Cs", "4f", "1/3", "2/3", 0.0591], ["Zr", "2b", 0, 0, 0], ["Ge", "6h", 0.3786, 0.1393, 0.25], ["O", "6h", 0.4932, 0.4154, 0.25], ["O", "12i", 0.0364, 0.7882, 0.612]], "relaxed_in": "r²SCAN", "starting_structure": "a guess, made by putting other elements into another crystal's structure, and relaxing or resizing it with learned potentials"}, "values": {"band_gap_eV": 5.65, "gap_type": "indirect", "valence_top_at": "M", "conduction_bottom_at": "Γ", "least_direct_gap_eV": 5.81, "least_direct_gap_at": "Γ", "band_gap_with_spin_orbit_eV": 5.65}, "ground_state": {"method": "r²SCAN", "program": "dft", "energy_above_hull_meV_per_atom": 0, "band_gap_eV": 4.53, "magnetic_order": "none"}, "notes_on_the_results": {"notes": ["Spin–orbit coupling doesn't change the gap in r²SCAN on this structure, and so is taken not to change HSE06's."]}, "run_times": {"this_property": ["HSE06 single point with band energies (30 atoms, 18 k-points, bands at 2 k-points): 21 s on 16 vCPUs (AMD EPYC).", "r²SCAN+SOC single point with band energies (30 atoms, 3×3×3 k-mesh, with a search for the band edges over many further k-points): 24 s on 16 vCPUs (Intel Xeon).", "Together these used 12 vCPU-minutes.", "Of these, the runs added for a study of the band edges with spin–orbit coupling (methods run: r²SCAN+SOC) used 6.4 vCPU-minutes.", "A calculation may also rest on runs that weren't added for it."]}}